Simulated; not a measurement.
{"series": "Thermal ALD on Cu(111) with H2O", "what_changes": "the metal's precursor", "about": "These values are gathered from the members' own records, and the series may have further members that aren't given here. A pair of members is compared in the methods that have both. The methods disagree on it if two put it in opposite orders, each by more than any stated margin, and it's otherwise too close to tell if one is within that margin. Signs are counted likewise. A percentage is null where the mean size is within the margin. Agreement between methods doesn't show that they're right.", "quantities": [{"quantity": "the lowest temperature at which the film grows, limited or not, in K", "methods_and_checks": ["Our own mean-field simulations of thermal ALD on one face of the film, every 25 °C from 50 to 650 °C, with rate constants from plane-wave DFT: rev-vdW-DF2's structures and vibrations, and each functional's single points. Doses are 10 Pa of the precursor for 2 s and 100 Pa of each co-reactant for 10 s. optB88-vdW is close kin to rev-vdW-DF2, and RPBE has no dispersion, which can give a molecule a false barrier to landing. The model has only the film's own surface and buries free carbon only where a quantity says so, so it can miss the decomposition that ends a real window. It assumes that by-products never return, so that an uphill cycle can run, that a dose of Si or B limits itself, and that just one layer of a compound film can react in a cycle, and mixes freely. It also assumes that H and a co-reactant's own species don't crowd the precursor's, though in DFT's layers they do. Many windows rest on that, so a note gives rev-vdW-DF2's value with shared crowding where it differs. Each cycle has its own list of steps, whose choice can change a carbon-bearing precursor's growth hundreds of times, and decide whether there is any. A full layer can jam, since a step's products need their whole size in it, which can give a false lack of growth. Growth can be very sensitive to those sizes: making one residue 7% smaller cut one cycle's a hundredfold, and giving fragments that differ only in H their own sizes, in place of one, moved some onsets by over 200 K, in several functionals alike. Growth counts as the film's where it's near its composition, the precursor doesn't go on depositing with its residues, and no one foreign solid stays favoured, with over one atom a nm² of its foreign elements on the face, through all the doses (in unlimited growth, the precursor's) of the last cycle, or of most of the last ones where they swing. One usually is after some dose, so a real film may be impure. Growth doesn't count as self-limited where a longer dose of the precursor, or of a co-reactant with Al or Zn, was found to raise the deposit steeply, to several layers. All four functionals put every checked deposition from a halide, a carbonyl or RuO4 too far uphill, by about half of its enthalpy's mean size, so a lack of growth, or etching, may be false even where they agree. This model missed our pass mark against published processes (70% of each outcome right, and temperatures within 50 K, better than guessing their median and 75% in order). So did an earlier version, whose cases guided its changes. It ran at its own doses, on flat faces, and is fitted to no case, but wasn't built blind to any. Growth counted, self-limited or not, at any temperature that the paper tried, unless one foreign solid stayed favoured. The figures are rev-vdW-DF2's. Its new cases are too few for a pass. Of 6 processes that grew the metal, it grew it in 3, but all of those are just old cases with one more dose. In 6 that grew an oxide or a nitride, it grew no metal, but nothing else either. For 7 precursors, its temperatures of decomposition were a mean 219 K from the published ones (42% of the absolute temperature; +162 K with its sign), or 120 K (23%; +40 K) if their carbon can become graphite, against 85 K for guessing their median. Many of the published ones are only upper bounds, and one is disputed. On the old cases, which are no test of the changes, it grew the metal in 19 of the 24 that did (RPBE in 4, and rev-vdW-DF2 in 2 if every adsorbate crowds every other), and wrongly in 3 of the 11 that didn't. It was off by 78 K (16%; +58 K) in 18 lowest reported temperatures of growth, against 47 K for guessing, and by 267 K (50%; +255 K) in 8 of decomposition, or 126 K (24%; +37 K) with graphite, against 86 K. Temperatures outside 50 to 650 °C count as those ends, and without graphite 9 of the 15 precursors didn't decompose below 650 °C. Most of the processes that grew the metal burn the ligands of Ru, Rh or Ir, and none confirms the model's growth from a chloride, or of a silicide or an aluminide. The model also missed our pass mark on published processes for Co, Cu, Ni, Pt, W and four nitrides, with no silicide or aluminide among them. They were listed beforehand, but the model was then changed after runs on closely related cycles, and a few weren't calculated. In rev-vdW-DF2 it grew the metal in 13 of 15 that did (7 if every adsorbate crowds every other, and 4 in RPBE), though two of those were only a Cu precursor's own decomposition. The count stayed at 13 until more of nitrogen's steps were added, which made it 14, but that came after these results had been seen, so the gain is no test. It grew the metal in just 2 of 12 more that had been set aside as poorer tests. It grew a conducting nitride in 2 of 10 that did, and only from 450 °C. Of 28 that gave an oxide, another nitride or nothing, it wrongly grew the conductor in 11 (4 with that crowding), and nothing in 14. With O₂ or O₃ as the only co-reactant, all 12 processes of Co, Cu, Ni and W really gave oxides, but it gave the metal in 7. It was off by a mean 122 K (23% of the absolute temperature; +89 K with its sign) in 11 lowest reported temperatures of growth, most of all on the nitrides, against 79 K for guessing their median. In 11 temperatures of decomposition, many only bounds and none on Cu or Ni, it was off by 264 K (51%; +264 K), or 135 K (26%; +84 K) with graphite, against 66 K. Those figures count as 650 °C the 2 that didn't grow below that, and the 7 that didn't decompose (1 with graphite)."], "members": [{"member": "Cu(P(CH3)3)(acac)", "note": "None up to 923 K in optB88-vdW and RPBE. With shared crowding, 323 K. The cycles already deposit from 323 K in rev-vdW-DF2 (solid CuO), 323 K in r²SCAN+rVV10 (solid CuO) and 323 K in optB88-vdW (solid CuO), and only the favouring of that solid keeps this from counting. How much of it would form wasn't calculated. The precursor's carbon has no sink in the model's main runs, so any that stays shuts the face, and limits the growth by assumption. A lack of deposition by the precursor alone, or a window's upper end, is therefore no sign that it's stable. In the other limit, if its carbon can also become graphite with no barrier, which may be too easy, the precursor alone first goes on depositing at 50 °C in rev-vdW-DF2. Only bare C atoms and chains become graphite, so any other fragments can jam the face, and delay that by over 100 K. Growth counts as self-limited at 375 to 475 °C in rev-vdW-DF2; 225 to 250 and 375 to 575 °C in r²SCAN+rVV10; 175, 225 to 300 and 400 to 425 °C in optB88-vdW, though it's unlimited at a lower temperature. Only thresholds tell the two apart, so it may still rise in step with the dose. Near or below the simulated amounts of O*, DFT's layers rebuild the face or react, so their saturation is unsure, and a real face may go on reacting.", "rev-vdW-DF2": 748.0, "r²SCAN+rVV10": 723.0}, {"member": "Cu(P(CH3)3)Cp", "note": "None up to 923 K in RPBE. How much of it would form wasn't calculated. As the precursor lands, a ligand already lets go of much of its hold on the metal, so its binding includes that, and its first barriers aren't those of the whole molecule. Whether a search finds such a form is partly chance, and can make similar precursors' binding differ by over 2 eV. The precursor's carbon has no sink in the model's main runs, so any that stays shuts the face, and limits the growth by assumption. A lack of deposition by the precursor alone, or a window's upper end, is therefore no sign that it's stable. In the other limit, if its carbon can also become graphite with no barrier, which may be too easy, the precursor alone first goes on depositing at 400 °C in rev-vdW-DF2. Only bare C atoms and chains become graphite, so any other fragments can jam the face, and delay that by over 100 K. Near or below the simulated amounts of O*, DFT's layers rebuild the face or react, so their saturation is unsure, and a real face may go on reacting.", "rev-vdW-DF2": 698.0, "r²SCAN+rVV10": 673.0, "optB88-vdW": 723.0}, {"member": "Cu(acac)2", "note": "None up to 923 K in RPBE. With shared crowding, 723 K. How much of it would form wasn't calculated. At 525 °C in rev-vdW-DF2; 525 °C in optB88-vdW the deposit rises in step with the precursor's dose, though the precursor alone deposits almost nothing. That run has only the shared steps, and may crowd the precursor's own O, N or Si differently, so either result may be false. As the precursor lands, a ligand already lets go of much of its hold on the metal, so its binding includes that, and its first barriers aren't those of the whole molecule. Whether a search finds such a form is partly chance, and can make similar precursors' binding differ by over 2 eV. The precursor's carbon has no sink in the model's main runs, so any that stays shuts the face, and limits the growth by assumption. A lack of deposition by the precursor alone, or a window's upper end, is therefore no sign that it's stable. In the other limit, if its carbon can also become graphite with no barrier, which may be too easy, the precursor alone first goes on depositing at 450 °C in rev-vdW-DF2. Only bare C atoms and chains become graphite, so any other fragments can jam the face, and delay that by over 100 K. Near or below the simulated amounts of O*, DFT's layers rebuild the face or react, so their saturation is unsure, and a real face may go on reacting.", "rev-vdW-DF2": 748.0, "r²SCAN+rVV10": 723.0, "optB88-vdW": 723.0}, {"member": "Cu(dmap)2", "note": "None up to 923 K in RPBE. Perhaps lower in rev-vdW-DF2. The cycles already deposit from 323 K in r²SCAN+rVV10 (solid CuO) and 323 K in optB88-vdW (solid Cu2O), and only the favouring of that solid keeps this from counting. How much of it would form wasn't calculated. Published ALD with this precursor runs at 80 to 175 °C, so any deposition by itself there, and the unlimited growth that follows from it, are probably false. As the precursor lands, a ligand already lets go of much of its hold on the metal, so its binding includes that, and its first barriers aren't those of the whole molecule. Whether a search finds such a form is partly chance, and can make similar precursors' binding differ by over 2 eV. The precursor's carbon has no sink in the model's main runs, so any that stays shuts the face, and limits the growth by assumption. A lack of deposition by the precursor alone, or a window's upper end, is therefore no sign that it's stable. In the other limit, if its carbon can also become graphite with no barrier, which may be too easy, the precursor alone first goes on depositing at 50 °C in rev-vdW-DF2. Only bare C atoms and chains become graphite, so any other fragments can jam the face, and delay that by over 100 K. Near or below the simulated amounts of O*, DFT's layers rebuild the face or react, so their saturation is unsure, and a real face may go on reacting.", "rev-vdW-DF2": 323.0, "r²SCAN+rVV10": 348.0, "optB88-vdW": 348.0}, {"member": "Cu(hfac)(cod)", "note": "None up to 923 K in RPBE. The cycles already deposit from 323 K in rev-vdW-DF2 (solid C), 323 K in r²SCAN+rVV10 (solid C) and 323 K in optB88-vdW (solid C), and only the favouring of that solid keeps this from counting. How much of it would form wasn't calculated. As the precursor lands, a ligand already lets go of much of its hold on the metal, so its binding includes that, and its first barriers aren't those of the whole molecule. Whether a search finds such a form is partly chance, and can make similar precursors' binding differ by over 2 eV. The precursor's carbon has no sink in the model's main runs, so any that stays shuts the face, and limits the growth by assumption. A lack of deposition by the precursor alone, or a window's upper end, is therefore no sign that it's stable. In the other limit, if its carbon can also become graphite with no barrier, which may be too easy, the precursor alone first goes on depositing at 50 °C in rev-vdW-DF2. Only bare C atoms and chains become graphite, so any other fragments can jam the face, and delay that by over 100 K. Growth counts as self-limited at 350 to 650 °C in rev-vdW-DF2; 350 to 650 °C in r²SCAN+rVV10; 350 to 650 °C in optB88-vdW, though it's unlimited at a lower temperature. Only thresholds tell the two apart, so it may still rise in step with the dose. Near or below the simulated amounts of O*, DFT's layers rebuild the face or react, so their saturation is unsure, and a real face may go on reacting.", "rev-vdW-DF2": 723.0, "r²SCAN+rVV10": 723.0, "optB88-vdW": 748.0}, {"member": "Cu(hfac)(vtms)", "note": "None up to 923 K in RPBE. How much of it would form wasn't calculated. The precursor's carbon has no sink in the model's main runs, so any that stays shuts the face, and limits the growth by assumption. A lack of deposition by the precursor alone, or a window's upper end, is therefore no sign that it's stable. In the other limit, if its carbon can also become graphite with no barrier, which may be too easy, the precursor alone still stops up to 650 °C in rev-vdW-DF2. Other residues, or fragments that don't reach bare C, can still shut the face, so that is no sign of stability either. Near or below the simulated amounts of O*, DFT's layers rebuild the face or react, so their saturation is unsure, and a real face may go on reacting.", "rev-vdW-DF2": 723.0, "r²SCAN+rVV10": 698.0, "optB88-vdW": 748.0}, {"member": "Cu(hfac)2", "note": "None up to 923 K in RPBE. How much of it would form wasn't calculated. As the precursor lands, a ligand already lets go of much of its hold on the metal, so its binding includes that, and its first barriers aren't those of the whole molecule. Whether a search finds such a form is partly chance, and can make similar precursors' binding differ by over 2 eV. The precursor's carbon has no sink in the model's main runs, so any that stays shuts the face, and limits the growth by assumption. A lack of deposition by the precursor alone, or a window's upper end, is therefore no sign that it's stable. In the other limit, if its carbon can also become graphite with no barrier, which may be too easy, the precursor alone still stops up to 650 °C in rev-vdW-DF2. Other residues, or fragments that don't reach bare C, can still shut the face, so that is no sign of stability either. Near or below the simulated amounts of O*, DFT's layers rebuild the face or react, so their saturation is unsure, and a real face may go on reacting.", "rev-vdW-DF2": 723.0, "r²SCAN+rVV10": 698.0, "optB88-vdW": 748.0}, {"member": "[Cu(Me-amd)]2", "note": "With shared crowding, 423 K. The cycles already deposit from 348 K in r²SCAN+rVV10 (solid CuO) and 373 K in optB88-vdW (solid CuO), and only the favouring of that solid keeps this from counting. How much of it would form wasn't calculated. As the precursor lands, a ligand already lets go of much of its hold on the metal, so its binding includes that, and its first barriers aren't those of the whole molecule. Whether a search finds such a form is partly chance, and can make similar precursors' binding differ by over 2 eV. The precursor's carbon has no sink in the model's main runs, so any that stays shuts the face, and limits the growth by assumption. A lack of deposition by the precursor alone, or a window's upper end, is therefore no sign that it's stable. In the other limit, if its carbon can also become graphite with no barrier, which may be too easy, the precursor alone first goes on depositing at 125 °C in rev-vdW-DF2. Only bare C atoms and chains become graphite, so any other fragments can jam the face, and delay that by over 100 K.", "rev-vdW-DF2": 398.0, "r²SCAN+rVV10": 373.0, "optB88-vdW": 398.0, "RPBE": 698.0}, {"member": "[Cu(iPr-amd)]2", "note": "None up to 923 K in RPBE. Perhaps lower in rev-vdW-DF2 and optB88-vdW. With shared crowding, 348 K. The cycles already deposit from 323 K in r²SCAN+rVV10 (solid CuO) and 923 K in RPBE (solid C), and only the favouring of that solid keeps this from counting. How much of it would form wasn't calculated. As the precursor lands, a ligand already lets go of much of its hold on the metal, so its binding includes that, and its first barriers aren't those of the whole molecule. Whether a search finds such a form is partly chance, and can make similar precursors' binding differ by over 2 eV. The precursor's carbon has no sink in the model's main runs, so any that stays shuts the face, and limits the growth by assumption. A lack of deposition by the precursor alone, or a window's upper end, is therefore no sign that it's stable. In the other limit, if its carbon can also become graphite with no barrier, which may be too easy, the precursor alone first goes on depositing at 50 °C in rev-vdW-DF2. Only bare C atoms and chains become graphite, so any other fragments can jam the face, and delay that by over 100 K.", "rev-vdW-DF2": 323.0, "r²SCAN+rVV10": 348.0, "optB88-vdW": 323.0}, {"member": "[CuCl]3", "note": "None up to 923 K in RPBE. How much of it would form wasn't calculated. For this halide the functionals may err downhill. rev-vdW-DF2's enthalpy of 1/4 [CuCl]4(g) → Cu(s) + 1/2 Cl2(g) at 25 °C is 0.72 eV, 28% under ωB97M-V's 1.00 (which uses the metal's measured sublimation), and optB88-vdW's is near it. So their growth, above all by the precursor alone, may be false or begin too cold. In rev-vdW-DF2 CuCl's dose is over 10,000 times its vapour pressure at 50 °C, so it would probably just condense there. The model doesn't let it, so any growth there may be false. Near or below the simulated amounts of O*, DFT's layers rebuild the face or react, so their saturation is unsure, and a real face may go on reacting.", "rev-vdW-DF2": 748.0, "r²SCAN+rVV10": 798.0, "optB88-vdW": 773.0}, {"member": "[CuI]3", "note": "For this halide the functionals may err downhill. rev-vdW-DF2's enthalpy of 1/4 [CuI]4(g) → Cu(s) + 1/2 I2(g) at 25 °C is 0.16 eV, 62% under ωB97M-V's 0.42 (which uses the metal's measured sublimation), and optB88-vdW's is near it. So their growth, above all by the precursor alone, may be false or begin too cold. In rev-vdW-DF2 CuI's dose is over 10,000 times its vapour pressure at 50 to 175 °C, so it would probably just condense there. The model doesn't let it, so any growth there may be false.", "rev-vdW-DF2": 573.0, "optB88-vdW": 573.0, "RPBE": 548.0}]}, {"quantity": "the lowest temperature at which the precursor by itself goes on depositing its metal, or a carbide, nitride, oxide or phosphide of it, in K", "methods_and_checks": ["Our own mean-field simulations of thermal ALD on one face of the film, every 25 °C from 50 to 650 °C, with rate constants from plane-wave DFT: rev-vdW-DF2's structures and vibrations, and each functional's single points. Doses are 10 Pa of the precursor for 2 s and 100 Pa of each co-reactant for 10 s. optB88-vdW is close kin to rev-vdW-DF2, and RPBE has no dispersion, which can give a molecule a false barrier to landing. The model has only the film's own surface and buries free carbon only where a quantity says so, so it can miss the decomposition that ends a real window. It assumes that by-products never return, so that an uphill cycle can run, that a dose of Si or B limits itself, and that just one layer of a compound film can react in a cycle, and mixes freely. It also assumes that H and a co-reactant's own species don't crowd the precursor's, though in DFT's layers they do. Many windows rest on that, so a note gives rev-vdW-DF2's value with shared crowding where it differs. Each cycle has its own list of steps, whose choice can change a carbon-bearing precursor's growth hundreds of times, and decide whether there is any. A full layer can jam, since a step's products need their whole size in it, which can give a false lack of growth. Growth can be very sensitive to those sizes: making one residue 7% smaller cut one cycle's a hundredfold, and giving fragments that differ only in H their own sizes, in place of one, moved some onsets by over 200 K, in several functionals alike. Growth counts as the film's where it's near its composition, the precursor doesn't go on depositing with its residues, and no one foreign solid stays favoured, with over one atom a nm² of its foreign elements on the face, through all the doses (in unlimited growth, the precursor's) of the last cycle, or of most of the last ones where they swing. One usually is after some dose, so a real film may be impure. Growth doesn't count as self-limited where a longer dose of the precursor, or of a co-reactant with Al or Zn, was found to raise the deposit steeply, to several layers. All four functionals put every checked deposition from a halide, a carbonyl or RuO4 too far uphill, by about half of its enthalpy's mean size, so a lack of growth, or etching, may be false even where they agree. This model missed our pass mark against published processes (70% of each outcome right, and temperatures within 50 K, better than guessing their median and 75% in order). So did an earlier version, whose cases guided its changes. It ran at its own doses, on flat faces, and is fitted to no case, but wasn't built blind to any. Growth counted, self-limited or not, at any temperature that the paper tried, unless one foreign solid stayed favoured. The figures are rev-vdW-DF2's. Its new cases are too few for a pass. Of 6 processes that grew the metal, it grew it in 3, but all of those are just old cases with one more dose. In 6 that grew an oxide or a nitride, it grew no metal, but nothing else either. For 7 precursors, its temperatures of decomposition were a mean 219 K from the published ones (42% of the absolute temperature; +162 K with its sign), or 120 K (23%; +40 K) if their carbon can become graphite, against 85 K for guessing their median. Many of the published ones are only upper bounds, and one is disputed. On the old cases, which are no test of the changes, it grew the metal in 19 of the 24 that did (RPBE in 4, and rev-vdW-DF2 in 2 if every adsorbate crowds every other), and wrongly in 3 of the 11 that didn't. It was off by 78 K (16%; +58 K) in 18 lowest reported temperatures of growth, against 47 K for guessing, and by 267 K (50%; +255 K) in 8 of decomposition, or 126 K (24%; +37 K) with graphite, against 86 K. Temperatures outside 50 to 650 °C count as those ends, and without graphite 9 of the 15 precursors didn't decompose below 650 °C. Most of the processes that grew the metal burn the ligands of Ru, Rh or Ir, and none confirms the model's growth from a chloride, or of a silicide or an aluminide. The model also missed our pass mark on published processes for Co, Cu, Ni, Pt, W and four nitrides, with no silicide or aluminide among them. They were listed beforehand, but the model was then changed after runs on closely related cycles, and a few weren't calculated. In rev-vdW-DF2 it grew the metal in 13 of 15 that did (7 if every adsorbate crowds every other, and 4 in RPBE), though two of those were only a Cu precursor's own decomposition. The count stayed at 13 until more of nitrogen's steps were added, which made it 14, but that came after these results had been seen, so the gain is no test. It grew the metal in just 2 of 12 more that had been set aside as poorer tests. It grew a conducting nitride in 2 of 10 that did, and only from 450 °C. Of 28 that gave an oxide, another nitride or nothing, it wrongly grew the conductor in 11 (4 with that crowding), and nothing in 14. With O₂ or O₃ as the only co-reactant, all 12 processes of Co, Cu, Ni and W really gave oxides, but it gave the metal in 7. It was off by a mean 122 K (23% of the absolute temperature; +89 K with its sign) in 11 lowest reported temperatures of growth, most of all on the nitrides, against 79 K for guessing their median. In 11 temperatures of decomposition, many only bounds and none on Cu or Ni, it was off by 264 K (51%; +264 K), or 135 K (26%; +84 K) with graphite, against 66 K. Those figures count as 650 °C the 2 that didn't grow below that, and the 7 that didn't decompose (1 with graphite)."], "members": [{"member": "Cu(P(CH3)3)(acac)", "note": "No temperature can be given in RPBE. Perhaps lower in rev-vdW-DF2, r²SCAN+rVV10 and optB88-vdW. The precursor's carbon has no sink in the model's main runs, so any that stays shuts the face, and limits the growth by assumption. A lack of deposition by the precursor alone, or a window's upper end, is therefore no sign that it's stable. In the other limit, if its carbon can also become graphite with no barrier, which may be too easy, the precursor alone first goes on depositing at 50 °C in rev-vdW-DF2. Only bare C atoms and chains become graphite, so any other fragments can jam the face, and delay that by over 100 K. Near or below the simulated amounts of O*, DFT's layers rebuild the face or react, so their saturation is unsure, and a real face may go on reacting.", "rev-vdW-DF2": 323.0, "r²SCAN+rVV10": 323.0, "optB88-vdW": 323.0}, {"member": "Cu(P(CH3)3)Cp", "note": "No temperature can be given in rev-vdW-DF2, r²SCAN+rVV10, optB88-vdW and RPBE. As the precursor lands, a ligand already lets go of much of its hold on the metal, so its binding includes that, and its first barriers aren't those of the whole molecule. Whether a search finds such a form is partly chance, and can make similar precursors' binding differ by over 2 eV. The precursor's carbon has no sink in the model's main runs, so any that stays shuts the face, and limits the growth by assumption. A lack of deposition by the precursor alone, or a window's upper end, is therefore no sign that it's stable. In the other limit, if its carbon can also become graphite with no barrier, which may be too easy, the precursor alone first goes on depositing at 400 °C in rev-vdW-DF2. Only bare C atoms and chains become graphite, so any other fragments can jam the face, and delay that by over 100 K."}, {"member": "Cu(acac)2", "note": "No temperature can be given in RPBE. With shared crowding, none. At 525 °C in rev-vdW-DF2; 525 °C in optB88-vdW the deposit rises in step with the precursor's dose, though the precursor alone deposits almost nothing. That run has only the shared steps, and may crowd the precursor's own O, N or Si differently, so either result may be false. As the precursor lands, a ligand already lets go of much of its hold on the metal, so its binding includes that, and its first barriers aren't those of the whole molecule. Whether a search finds such a form is partly chance, and can make similar precursors' binding differ by over 2 eV. The precursor's carbon has no sink in the model's main runs, so any that stays shuts the face, and limits the growth by assumption. A lack of deposition by the precursor alone, or a window's upper end, is therefore no sign that it's stable. In the other limit, if its carbon can also become graphite with no barrier, which may be too easy, the precursor alone first goes on depositing at 450 °C in rev-vdW-DF2. Only bare C atoms and chains become graphite, so any other fragments can jam the face, and delay that by over 100 K. Near or below the simulated amounts of O*, DFT's layers rebuild the face or react, so their saturation is unsure, and a real face may go on reacting.", "rev-vdW-DF2": 923.0, "r²SCAN+rVV10": 923.0, "optB88-vdW": 923.0}, {"member": "Cu(dmap)2", "note": "No temperature can be given in RPBE. Perhaps lower in rev-vdW-DF2, r²SCAN+rVV10 and optB88-vdW. Published ALD with this precursor runs at 80 to 175 °C, so any deposition by itself there, and the unlimited growth that follows from it, are probably false. As the precursor lands, a ligand already lets go of much of its hold on the metal, so its binding includes that, and its first barriers aren't those of the whole molecule. Whether a search finds such a form is partly chance, and can make similar precursors' binding differ by over 2 eV. The precursor's carbon has no sink in the model's main runs, so any that stays shuts the face, and limits the growth by assumption. A lack of deposition by the precursor alone, or a window's upper end, is therefore no sign that it's stable. In the other limit, if its carbon can also become graphite with no barrier, which may be too easy, the precursor alone first goes on depositing at 50 °C in rev-vdW-DF2. Only bare C atoms and chains become graphite, so any other fragments can jam the face, and delay that by over 100 K. Near or below the simulated amounts of O*, DFT's layers rebuild the face or react, so their saturation is unsure, and a real face may go on reacting.", "rev-vdW-DF2": 323.0, "r²SCAN+rVV10": 323.0, "optB88-vdW": 323.0}, {"member": "Cu(hfac)(cod)", "note": "No temperature can be given in RPBE. Perhaps lower in rev-vdW-DF2, r²SCAN+rVV10 and optB88-vdW. As the precursor lands, a ligand already lets go of much of its hold on the metal, so its binding includes that, and its first barriers aren't those of the whole molecule. Whether a search finds such a form is partly chance, and can make similar precursors' binding differ by over 2 eV. The precursor's carbon has no sink in the model's main runs, so any that stays shuts the face, and limits the growth by assumption. A lack of deposition by the precursor alone, or a window's upper end, is therefore no sign that it's stable. In the other limit, if its carbon can also become graphite with no barrier, which may be too easy, the precursor alone first goes on depositing at 50 °C in rev-vdW-DF2. Only bare C atoms and chains become graphite, so any other fragments can jam the face, and delay that by over 100 K. Near or below the simulated amounts of O*, DFT's layers rebuild the face or react, so their saturation is unsure, and a real face may go on reacting.", "rev-vdW-DF2": 323.0, "r²SCAN+rVV10": 323.0, "optB88-vdW": 323.0}, {"member": "Cu(hfac)(vtms)", "note": "No temperature can be given in rev-vdW-DF2, r²SCAN+rVV10, optB88-vdW and RPBE. The precursor's carbon has no sink in the model's main runs, so any that stays shuts the face, and limits the growth by assumption. A lack of deposition by the precursor alone, or a window's upper end, is therefore no sign that it's stable. In the other limit, if its carbon can also become graphite with no barrier, which may be too easy, the precursor alone still stops up to 650 °C in rev-vdW-DF2. Other residues, or fragments that don't reach bare C, can still shut the face, so that is no sign of stability either. Near or below the simulated amounts of O*, DFT's layers rebuild the face or react, so their saturation is unsure, and a real face may go on reacting."}, {"member": "Cu(hfac)2", "note": "No temperature can be given in rev-vdW-DF2, r²SCAN+rVV10, optB88-vdW and RPBE. As the precursor lands, a ligand already lets go of much of its hold on the metal, so its binding includes that, and its first barriers aren't those of the whole molecule. Whether a search finds such a form is partly chance, and can make similar precursors' binding differ by over 2 eV. The precursor's carbon has no sink in the model's main runs, so any that stays shuts the face, and limits the growth by assumption. A lack of deposition by the precursor alone, or a window's upper end, is therefore no sign that it's stable. In the other limit, if its carbon can also become graphite with no barrier, which may be too easy, the precursor alone still stops up to 650 °C in rev-vdW-DF2. Other residues, or fragments that don't reach bare C, can still shut the face, so that is no sign of stability either. Near or below the simulated amounts of O*, DFT's layers rebuild the face or react, so their saturation is unsure, and a real face may go on reacting."}, {"member": "[Cu(Me-amd)]2", "note": "As the precursor lands, a ligand already lets go of much of its hold on the metal, so its binding includes that, and its first barriers aren't those of the whole molecule. Whether a search finds such a form is partly chance, and can make similar precursors' binding differ by over 2 eV. The precursor's carbon has no sink in the model's main runs, so any that stays shuts the face, and limits the growth by assumption. A lack of deposition by the precursor alone, or a window's upper end, is therefore no sign that it's stable. In the other limit, if its carbon can also become graphite with no barrier, which may be too easy, the precursor alone first goes on depositing at 125 °C in rev-vdW-DF2. Only bare C atoms and chains become graphite, so any other fragments can jam the face, and delay that by over 100 K.", "rev-vdW-DF2": 398.0, "r²SCAN+rVV10": 348.0, "optB88-vdW": 398.0, "RPBE": 698.0}, {"member": "[Cu(iPr-amd)]2", "note": "No temperature can be given in RPBE. Perhaps lower in rev-vdW-DF2, r²SCAN+rVV10 and optB88-vdW. As the precursor lands, a ligand already lets go of much of its hold on the metal, so its binding includes that, and its first barriers aren't those of the whole molecule. Whether a search finds such a form is partly chance, and can make similar precursors' binding differ by over 2 eV. The precursor's carbon has no sink in the model's main runs, so any that stays shuts the face, and limits the growth by assumption. A lack of deposition by the precursor alone, or a window's upper end, is therefore no sign that it's stable. In the other limit, if its carbon can also become graphite with no barrier, which may be too easy, the precursor alone first goes on depositing at 50 °C in rev-vdW-DF2. Only bare C atoms and chains become graphite, so any other fragments can jam the face, and delay that by over 100 K.", "rev-vdW-DF2": 323.0, "r²SCAN+rVV10": 323.0, "optB88-vdW": 323.0}, {"member": "[CuCl]3", "note": "None up to 923 K in RPBE. For this halide the functionals may err downhill. rev-vdW-DF2's enthalpy of 1/4 [CuCl]4(g) → Cu(s) + 1/2 Cl2(g) at 25 °C is 0.72 eV, 28% under ωB97M-V's 1.00 (which uses the metal's measured sublimation), and optB88-vdW's is near it. So their growth, above all by the precursor alone, may be false or begin too cold. In rev-vdW-DF2 CuCl's dose is over 10,000 times its vapour pressure at 50 °C, so it would probably just condense there. The model doesn't let it, so any growth there may be false.", "rev-vdW-DF2": 773.0, "r²SCAN+rVV10": 798.0, "optB88-vdW": 798.0}, {"member": "[CuI]3", "note": "For this halide the functionals may err downhill. rev-vdW-DF2's enthalpy of 1/4 [CuI]4(g) → Cu(s) + 1/2 I2(g) at 25 °C is 0.16 eV, 62% under ωB97M-V's 0.42 (which uses the metal's measured sublimation), and optB88-vdW's is near it. So their growth, above all by the precursor alone, may be false or begin too cold. In rev-vdW-DF2 CuI's dose is over 10,000 times its vapour pressure at 50 to 175 °C, so it would probably just condense there. The model doesn't let it, so any growth there may be false.", "rev-vdW-DF2": 598.0, "r²SCAN+rVV10": 673.0, "optB88-vdW": 598.0, "RPBE": 548.0}], "agreement": {"margin": 25.0, "all methods but RPBE": {"on_each_member's_sign": {"agree": 8, "disagree": 0}, "on_each_pair's_order": {"agree": 18, "disagree": 0, "too_close_to_tell": 10}}, "all methods": {"on_each_member's_sign": {"agree": 8, "disagree": 0}, "on_each_pair's_order": {"agree": 17, "disagree": 1, "too_close_to_tell": 10}}, "r²SCAN+rVV10 against rev-vdW-DF2": {"on_each_member's_sign": {"agree": 8, "disagree": 0}, "on_each_pair's_order": {"agree": 18, "disagree": 0, "too_close_to_tell": 10}, "mean_difference": 6.25, "mean_absolute_difference_as_percent_of_the_mean_size": 3.8, "mean_absolute_difference_in_changes_between_members_as_percent_of_their_mean_size": 13.6}, "optB88-vdW against rev-vdW-DF2": {"on_each_member's_sign": {"agree": 8, "disagree": 0}, "on_each_pair's_order": {"agree": 22, "disagree": 0, "too_close_to_tell": 6}, "mean_difference": 3.12, "mean_absolute_difference_as_percent_of_the_mean_size": 0.6, "mean_absolute_difference_in_changes_between_members_as_percent_of_their_mean_size": 2.4}, "RPBE against rev-vdW-DF2": {"on_each_member's_sign": {"agree": 2, "disagree": 0}, "on_each_pair's_order": {"agree": 0, "disagree": 1}, "mean_difference": 125.0, "mean_absolute_difference_as_percent_of_the_mean_size": 35.1, "mean_absolute_difference_in_changes_between_members_as_percent_of_their_mean_size": 175.0}}}, {"quantity": "the lowest temperature at which one dose of the precursor by itself leaves a C atom a nm² in broken ligands, in K", "methods_and_checks": ["Our own mean-field simulations of thermal ALD on one face of the film, every 25 °C from 50 to 650 °C, with rate constants from plane-wave DFT: rev-vdW-DF2's structures and vibrations, and each functional's single points. Doses are 10 Pa of the precursor for 2 s and 100 Pa of each co-reactant for 10 s. optB88-vdW is close kin to rev-vdW-DF2, and RPBE has no dispersion, which can give a molecule a false barrier to landing. The model has only the film's own surface and buries free carbon only where a quantity says so, so it can miss the decomposition that ends a real window. It assumes that by-products never return, so that an uphill cycle can run, that a dose of Si or B limits itself, and that just one layer of a compound film can react in a cycle, and mixes freely. It also assumes that H and a co-reactant's own species don't crowd the precursor's, though in DFT's layers they do. Many windows rest on that, so a note gives rev-vdW-DF2's value with shared crowding where it differs. Each cycle has its own list of steps, whose choice can change a carbon-bearing precursor's growth hundreds of times, and decide whether there is any. A full layer can jam, since a step's products need their whole size in it, which can give a false lack of growth. Growth can be very sensitive to those sizes: making one residue 7% smaller cut one cycle's a hundredfold, and giving fragments that differ only in H their own sizes, in place of one, moved some onsets by over 200 K, in several functionals alike. Growth counts as the film's where it's near its composition, the precursor doesn't go on depositing with its residues, and no one foreign solid stays favoured, with over one atom a nm² of its foreign elements on the face, through all the doses (in unlimited growth, the precursor's) of the last cycle, or of most of the last ones where they swing. One usually is after some dose, so a real film may be impure. Growth doesn't count as self-limited where a longer dose of the precursor, or of a co-reactant with Al or Zn, was found to raise the deposit steeply, to several layers. All four functionals put every checked deposition from a halide, a carbonyl or RuO4 too far uphill, by about half of its enthalpy's mean size, so a lack of growth, or etching, may be false even where they agree. This model missed our pass mark against published processes (70% of each outcome right, and temperatures within 50 K, better than guessing their median and 75% in order). So did an earlier version, whose cases guided its changes. It ran at its own doses, on flat faces, and is fitted to no case, but wasn't built blind to any. Growth counted, self-limited or not, at any temperature that the paper tried, unless one foreign solid stayed favoured. The figures are rev-vdW-DF2's. Its new cases are too few for a pass. Of 6 processes that grew the metal, it grew it in 3, but all of those are just old cases with one more dose. In 6 that grew an oxide or a nitride, it grew no metal, but nothing else either. For 7 precursors, its temperatures of decomposition were a mean 219 K from the published ones (42% of the absolute temperature; +162 K with its sign), or 120 K (23%; +40 K) if their carbon can become graphite, against 85 K for guessing their median. Many of the published ones are only upper bounds, and one is disputed. On the old cases, which are no test of the changes, it grew the metal in 19 of the 24 that did (RPBE in 4, and rev-vdW-DF2 in 2 if every adsorbate crowds every other), and wrongly in 3 of the 11 that didn't. It was off by 78 K (16%; +58 K) in 18 lowest reported temperatures of growth, against 47 K for guessing, and by 267 K (50%; +255 K) in 8 of decomposition, or 126 K (24%; +37 K) with graphite, against 86 K. Temperatures outside 50 to 650 °C count as those ends, and without graphite 9 of the 15 precursors didn't decompose below 650 °C. Most of the processes that grew the metal burn the ligands of Ru, Rh or Ir, and none confirms the model's growth from a chloride, or of a silicide or an aluminide. The model also missed our pass mark on published processes for Co, Cu, Ni, Pt, W and four nitrides, with no silicide or aluminide among them. They were listed beforehand, but the model was then changed after runs on closely related cycles, and a few weren't calculated. In rev-vdW-DF2 it grew the metal in 13 of 15 that did (7 if every adsorbate crowds every other, and 4 in RPBE), though two of those were only a Cu precursor's own decomposition. The count stayed at 13 until more of nitrogen's steps were added, which made it 14, but that came after these results had been seen, so the gain is no test. It grew the metal in just 2 of 12 more that had been set aside as poorer tests. It grew a conducting nitride in 2 of 10 that did, and only from 450 °C. Of 28 that gave an oxide, another nitride or nothing, it wrongly grew the conductor in 11 (4 with that crowding), and nothing in 14. With O₂ or O₃ as the only co-reactant, all 12 processes of Co, Cu, Ni and W really gave oxides, but it gave the metal in 7. It was off by a mean 122 K (23% of the absolute temperature; +89 K with its sign) in 11 lowest reported temperatures of growth, most of all on the nitrides, against 79 K for guessing their median. In 11 temperatures of decomposition, many only bounds and none on Cu or Ni, it was off by 264 K (51%; +264 K), or 135 K (26%; +84 K) with graphite, against 66 K. Those figures count as 650 °C the 2 that didn't grow below that, and the 7 that didn't decompose (1 with graphite)."], "members": [{"member": "Cu(P(CH3)3)(acac)", "note": "None up to 923 K in RPBE. Perhaps lower in r²SCAN+rVV10. The precursor's carbon has no sink in the model's main runs, so any that stays shuts the face, and limits the growth by assumption. A lack of deposition by the precursor alone, or a window's upper end, is therefore no sign that it's stable. In the other limit, if its carbon can also become graphite with no barrier, which may be too easy, the precursor alone first goes on depositing at 50 °C in rev-vdW-DF2. Only bare C atoms and chains become graphite, so any other fragments can jam the face, and delay that by over 100 K. Near or below the simulated amounts of O*, DFT's layers rebuild the face or react, so their saturation is unsure, and a real face may go on reacting.", "rev-vdW-DF2": 398.0, "r²SCAN+rVV10": 323.0, "optB88-vdW": 448.0}, {"member": "Cu(P(CH3)3)Cp", "note": "None up to 923 K in RPBE. As the precursor lands, a ligand already lets go of much of its hold on the metal, so its binding includes that, and its first barriers aren't those of the whole molecule. Whether a search finds such a form is partly chance, and can make similar precursors' binding differ by over 2 eV. The precursor's carbon has no sink in the model's main runs, so any that stays shuts the face, and limits the growth by assumption. A lack of deposition by the precursor alone, or a window's upper end, is therefore no sign that it's stable. In the other limit, if its carbon can also become graphite with no barrier, which may be too easy, the precursor alone first goes on depositing at 400 °C in rev-vdW-DF2. Only bare C atoms and chains become graphite, so any other fragments can jam the face, and delay that by over 100 K.", "rev-vdW-DF2": 598.0, "r²SCAN+rVV10": 598.0}, {"member": "Cu(acac)2", "note": "None up to 923 K in RPBE. Perhaps lower in r²SCAN+rVV10. At 525 °C in rev-vdW-DF2; 525 °C in optB88-vdW the deposit rises in step with the precursor's dose, though the precursor alone deposits almost nothing. That run has only the shared steps, and may crowd the precursor's own O, N or Si differently, so either result may be false. As the precursor lands, a ligand already lets go of much of its hold on the metal, so its binding includes that, and its first barriers aren't those of the whole molecule. Whether a search finds such a form is partly chance, and can make similar precursors' binding differ by over 2 eV. The precursor's carbon has no sink in the model's main runs, so any that stays shuts the face, and limits the growth by assumption. A lack of deposition by the precursor alone, or a window's upper end, is therefore no sign that it's stable. In the other limit, if its carbon can also become graphite with no barrier, which may be too easy, the precursor alone first goes on depositing at 450 °C in rev-vdW-DF2. Only bare C atoms and chains become graphite, so any other fragments can jam the face, and delay that by over 100 K. Near or below the simulated amounts of O*, DFT's layers rebuild the face or react, so their saturation is unsure, and a real face may go on reacting.", "rev-vdW-DF2": 398.0, "r²SCAN+rVV10": 323.0, "optB88-vdW": 448.0}, {"member": "Cu(dmap)2", "note": "None up to 923 K in rev-vdW-DF2, optB88-vdW and RPBE. Published ALD with this precursor runs at 80 to 175 °C, so any deposition by itself there, and the unlimited growth that follows from it, are probably false. As the precursor lands, a ligand already lets go of much of its hold on the metal, so its binding includes that, and its first barriers aren't those of the whole molecule. Whether a search finds such a form is partly chance, and can make similar precursors' binding differ by over 2 eV. The precursor's carbon has no sink in the model's main runs, so any that stays shuts the face, and limits the growth by assumption. A lack of deposition by the precursor alone, or a window's upper end, is therefore no sign that it's stable. In the other limit, if its carbon can also become graphite with no barrier, which may be too easy, the precursor alone first goes on depositing at 50 °C in rev-vdW-DF2. Only bare C atoms and chains become graphite, so any other fragments can jam the face, and delay that by over 100 K. Near or below the simulated amounts of O*, DFT's layers rebuild the face or react, so their saturation is unsure, and a real face may go on reacting.", "r²SCAN+rVV10": 698.0}, {"member": "Cu(hfac)(cod)", "note": "None up to 923 K in RPBE. As the precursor lands, a ligand already lets go of much of its hold on the metal, so its binding includes that, and its first barriers aren't those of the whole molecule. Whether a search finds such a form is partly chance, and can make similar precursors' binding differ by over 2 eV. The precursor's carbon has no sink in the model's main runs, so any that stays shuts the face, and limits the growth by assumption. A lack of deposition by the precursor alone, or a window's upper end, is therefore no sign that it's stable. In the other limit, if its carbon can also become graphite with no barrier, which may be too easy, the precursor alone first goes on depositing at 50 °C in rev-vdW-DF2. Only bare C atoms and chains become graphite, so any other fragments can jam the face, and delay that by over 100 K. Near or below the simulated amounts of O*, DFT's layers rebuild the face or react, so their saturation is unsure, and a real face may go on reacting.", "rev-vdW-DF2": 373.0, "r²SCAN+rVV10": 348.0, "optB88-vdW": 398.0}, {"member": "Cu(hfac)(vtms)", "note": "None up to 923 K in RPBE. The precursor's carbon has no sink in the model's main runs, so any that stays shuts the face, and limits the growth by assumption. A lack of deposition by the precursor alone, or a window's upper end, is therefore no sign that it's stable. In the other limit, if its carbon can also become graphite with no barrier, which may be too easy, the precursor alone still stops up to 650 °C in rev-vdW-DF2. Other residues, or fragments that don't reach bare C, can still shut the face, so that is no sign of stability either. Near or below the simulated amounts of O*, DFT's layers rebuild the face or react, so their saturation is unsure, and a real face may go on reacting.", "rev-vdW-DF2": 373.0, "r²SCAN+rVV10": 348.0, "optB88-vdW": 398.0}, {"member": "Cu(hfac)2", "note": "None up to 923 K in RPBE. As the precursor lands, a ligand already lets go of much of its hold on the metal, so its binding includes that, and its first barriers aren't those of the whole molecule. Whether a search finds such a form is partly chance, and can make similar precursors' binding differ by over 2 eV. The precursor's carbon has no sink in the model's main runs, so any that stays shuts the face, and limits the growth by assumption. A lack of deposition by the precursor alone, or a window's upper end, is therefore no sign that it's stable. In the other limit, if its carbon can also become graphite with no barrier, which may be too easy, the precursor alone still stops up to 650 °C in rev-vdW-DF2. Other residues, or fragments that don't reach bare C, can still shut the face, so that is no sign of stability either. Near or below the simulated amounts of O*, DFT's layers rebuild the face or react, so their saturation is unsure, and a real face may go on reacting.", "rev-vdW-DF2": 373.0, "r²SCAN+rVV10": 373.0, "optB88-vdW": 398.0}, {"member": "[Cu(Me-amd)]2", "note": "None up to 923 K in RPBE. As the precursor lands, a ligand already lets go of much of its hold on the metal, so its binding includes that, and its first barriers aren't those of the whole molecule. Whether a search finds such a form is partly chance, and can make similar precursors' binding differ by over 2 eV. The precursor's carbon has no sink in the model's main runs, so any that stays shuts the face, and limits the growth by assumption. A lack of deposition by the precursor alone, or a window's upper end, is therefore no sign that it's stable. In the other limit, if its carbon can also become graphite with no barrier, which may be too easy, the precursor alone first goes on depositing at 125 °C in rev-vdW-DF2. Only bare C atoms and chains become graphite, so any other fragments can jam the face, and delay that by over 100 K.", "rev-vdW-DF2": 398.0, "r²SCAN+rVV10": 423.0, "optB88-vdW": 698.0}, {"member": "[Cu(iPr-amd)]2", "note": "Perhaps lower in rev-vdW-DF2 and r²SCAN+rVV10. As the precursor lands, a ligand already lets go of much of its hold on the metal, so its binding includes that, and its first barriers aren't those of the whole molecule. Whether a search finds such a form is partly chance, and can make similar precursors' binding differ by over 2 eV. The precursor's carbon has no sink in the model's main runs, so any that stays shuts the face, and limits the growth by assumption. A lack of deposition by the precursor alone, or a window's upper end, is therefore no sign that it's stable. In the other limit, if its carbon can also become graphite with no barrier, which may be too easy, the precursor alone first goes on depositing at 50 °C in rev-vdW-DF2. Only bare C atoms and chains become graphite, so any other fragments can jam the face, and delay that by over 100 K.", "rev-vdW-DF2": 323.0, "r²SCAN+rVV10": 323.0, "optB88-vdW": 348.0, "RPBE": 723.0}]}, {"quantity": "the lowest temperature at which the precursor by itself goes on depositing if its carbon can also become graphite with no barrier, in K", "methods_and_checks": ["Our own mean-field simulations of thermal ALD on one face of the film, every 25 °C from 50 to 650 °C, with rate constants from plane-wave DFT: rev-vdW-DF2's structures and vibrations, and each functional's single points. Doses are 10 Pa of the precursor for 2 s and 100 Pa of each co-reactant for 10 s. optB88-vdW is close kin to rev-vdW-DF2, and RPBE has no dispersion, which can give a molecule a false barrier to landing. The model has only the film's own surface and buries free carbon only where a quantity says so, so it can miss the decomposition that ends a real window. It assumes that by-products never return, so that an uphill cycle can run, that a dose of Si or B limits itself, and that just one layer of a compound film can react in a cycle, and mixes freely. It also assumes that H and a co-reactant's own species don't crowd the precursor's, though in DFT's layers they do. Many windows rest on that, so a note gives rev-vdW-DF2's value with shared crowding where it differs. Each cycle has its own list of steps, whose choice can change a carbon-bearing precursor's growth hundreds of times, and decide whether there is any. A full layer can jam, since a step's products need their whole size in it, which can give a false lack of growth. Growth can be very sensitive to those sizes: making one residue 7% smaller cut one cycle's a hundredfold, and giving fragments that differ only in H their own sizes, in place of one, moved some onsets by over 200 K, in several functionals alike. Growth counts as the film's where it's near its composition, the precursor doesn't go on depositing with its residues, and no one foreign solid stays favoured, with over one atom a nm² of its foreign elements on the face, through all the doses (in unlimited growth, the precursor's) of the last cycle, or of most of the last ones where they swing. One usually is after some dose, so a real film may be impure. Growth doesn't count as self-limited where a longer dose of the precursor, or of a co-reactant with Al or Zn, was found to raise the deposit steeply, to several layers. All four functionals put every checked deposition from a halide, a carbonyl or RuO4 too far uphill, by about half of its enthalpy's mean size, so a lack of growth, or etching, may be false even where they agree. This model missed our pass mark against published processes (70% of each outcome right, and temperatures within 50 K, better than guessing their median and 75% in order). So did an earlier version, whose cases guided its changes. It ran at its own doses, on flat faces, and is fitted to no case, but wasn't built blind to any. Growth counted, self-limited or not, at any temperature that the paper tried, unless one foreign solid stayed favoured. The figures are rev-vdW-DF2's. Its new cases are too few for a pass. Of 6 processes that grew the metal, it grew it in 3, but all of those are just old cases with one more dose. In 6 that grew an oxide or a nitride, it grew no metal, but nothing else either. For 7 precursors, its temperatures of decomposition were a mean 219 K from the published ones (42% of the absolute temperature; +162 K with its sign), or 120 K (23%; +40 K) if their carbon can become graphite, against 85 K for guessing their median. Many of the published ones are only upper bounds, and one is disputed. On the old cases, which are no test of the changes, it grew the metal in 19 of the 24 that did (RPBE in 4, and rev-vdW-DF2 in 2 if every adsorbate crowds every other), and wrongly in 3 of the 11 that didn't. It was off by 78 K (16%; +58 K) in 18 lowest reported temperatures of growth, against 47 K for guessing, and by 267 K (50%; +255 K) in 8 of decomposition, or 126 K (24%; +37 K) with graphite, against 86 K. Temperatures outside 50 to 650 °C count as those ends, and without graphite 9 of the 15 precursors didn't decompose below 650 °C. Most of the processes that grew the metal burn the ligands of Ru, Rh or Ir, and none confirms the model's growth from a chloride, or of a silicide or an aluminide. The model also missed our pass mark on published processes for Co, Cu, Ni, Pt, W and four nitrides, with no silicide or aluminide among them. They were listed beforehand, but the model was then changed after runs on closely related cycles, and a few weren't calculated. In rev-vdW-DF2 it grew the metal in 13 of 15 that did (7 if every adsorbate crowds every other, and 4 in RPBE), though two of those were only a Cu precursor's own decomposition. The count stayed at 13 until more of nitrogen's steps were added, which made it 14, but that came after these results had been seen, so the gain is no test. It grew the metal in just 2 of 12 more that had been set aside as poorer tests. It grew a conducting nitride in 2 of 10 that did, and only from 450 °C. Of 28 that gave an oxide, another nitride or nothing, it wrongly grew the conductor in 11 (4 with that crowding), and nothing in 14. With O₂ or O₃ as the only co-reactant, all 12 processes of Co, Cu, Ni and W really gave oxides, but it gave the metal in 7. It was off by a mean 122 K (23% of the absolute temperature; +89 K with its sign) in 11 lowest reported temperatures of growth, most of all on the nitrides, against 79 K for guessing their median. In 11 temperatures of decomposition, many only bounds and none on Cu or Ni, it was off by 264 K (51%; +264 K), or 135 K (26%; +84 K) with graphite, against 66 K. Those figures count as 650 °C the 2 that didn't grow below that, and the 7 that didn't decompose (1 with graphite)."], "members": [{"member": "Cu(P(CH3)3)(acac)", "note": "No temperature can be given in RPBE. Perhaps lower in rev-vdW-DF2, r²SCAN+rVV10 and optB88-vdW. The precursor's carbon has no sink in the model's main runs, so any that stays shuts the face, and limits the growth by assumption. A lack of deposition by the precursor alone, or a window's upper end, is therefore no sign that it's stable. In the other limit, if its carbon can also become graphite with no barrier, which may be too easy, the precursor alone first goes on depositing at 50 °C in rev-vdW-DF2. Only bare C atoms and chains become graphite, so any other fragments can jam the face, and delay that by over 100 K. Near or below the simulated amounts of O*, DFT's layers rebuild the face or react, so their saturation is unsure, and a real face may go on reacting.", "rev-vdW-DF2": 323.0, "r²SCAN+rVV10": 323.0, "optB88-vdW": 323.0}, {"member": "Cu(P(CH3)3)Cp", "note": "No temperature can be given in RPBE. With shared crowding, 698 K. As the precursor lands, a ligand already lets go of much of its hold on the metal, so its binding includes that, and its first barriers aren't those of the whole molecule. Whether a search finds such a form is partly chance, and can make similar precursors' binding differ by over 2 eV. The precursor's carbon has no sink in the model's main runs, so any that stays shuts the face, and limits the growth by assumption. A lack of deposition by the precursor alone, or a window's upper end, is therefore no sign that it's stable. In the other limit, if its carbon can also become graphite with no barrier, which may be too easy, the precursor alone first goes on depositing at 400 °C in rev-vdW-DF2. Only bare C atoms and chains become graphite, so any other fragments can jam the face, and delay that by over 100 K.", "rev-vdW-DF2": 673.0, "r²SCAN+rVV10": 673.0, "optB88-vdW": 673.0}, {"member": "Cu(acac)2", "note": "No temperature can be given in RPBE. With shared crowding, 748 K. At 525 °C in rev-vdW-DF2; 525 °C in optB88-vdW the deposit rises in step with the precursor's dose, though the precursor alone deposits almost nothing. That run has only the shared steps, and may crowd the precursor's own O, N or Si differently, so either result may be false. As the precursor lands, a ligand already lets go of much of its hold on the metal, so its binding includes that, and its first barriers aren't those of the whole molecule. Whether a search finds such a form is partly chance, and can make similar precursors' binding differ by over 2 eV. The precursor's carbon has no sink in the model's main runs, so any that stays shuts the face, and limits the growth by assumption. A lack of deposition by the precursor alone, or a window's upper end, is therefore no sign that it's stable. In the other limit, if its carbon can also become graphite with no barrier, which may be too easy, the precursor alone first goes on depositing at 450 °C in rev-vdW-DF2. Only bare C atoms and chains become graphite, so any other fragments can jam the face, and delay that by over 100 K. Near or below the simulated amounts of O*, DFT's layers rebuild the face or react, so their saturation is unsure, and a real face may go on reacting.", "rev-vdW-DF2": 723.0, "r²SCAN+rVV10": 723.0, "optB88-vdW": 723.0}, {"member": "Cu(dmap)2", "note": "No temperature can be given in RPBE. Perhaps lower in rev-vdW-DF2, r²SCAN+rVV10 and optB88-vdW. Published ALD with this precursor runs at 80 to 175 °C, so any deposition by itself there, and the unlimited growth that follows from it, are probably false. As the precursor lands, a ligand already lets go of much of its hold on the metal, so its binding includes that, and its first barriers aren't those of the whole molecule. Whether a search finds such a form is partly chance, and can make similar precursors' binding differ by over 2 eV. The precursor's carbon has no sink in the model's main runs, so any that stays shuts the face, and limits the growth by assumption. A lack of deposition by the precursor alone, or a window's upper end, is therefore no sign that it's stable. In the other limit, if its carbon can also become graphite with no barrier, which may be too easy, the precursor alone first goes on depositing at 50 °C in rev-vdW-DF2. Only bare C atoms and chains become graphite, so any other fragments can jam the face, and delay that by over 100 K. Near or below the simulated amounts of O*, DFT's layers rebuild the face or react, so their saturation is unsure, and a real face may go on reacting.", "rev-vdW-DF2": 323.0, "r²SCAN+rVV10": 323.0, "optB88-vdW": 323.0}, {"member": "Cu(hfac)(cod)", "note": "No temperature can be given in RPBE. Perhaps lower in rev-vdW-DF2, r²SCAN+rVV10 and optB88-vdW. As the precursor lands, a ligand already lets go of much of its hold on the metal, so its binding includes that, and its first barriers aren't those of the whole molecule. Whether a search finds such a form is partly chance, and can make similar precursors' binding differ by over 2 eV. The precursor's carbon has no sink in the model's main runs, so any that stays shuts the face, and limits the growth by assumption. A lack of deposition by the precursor alone, or a window's upper end, is therefore no sign that it's stable. In the other limit, if its carbon can also become graphite with no barrier, which may be too easy, the precursor alone first goes on depositing at 50 °C in rev-vdW-DF2. Only bare C atoms and chains become graphite, so any other fragments can jam the face, and delay that by over 100 K. Near or below the simulated amounts of O*, DFT's layers rebuild the face or react, so their saturation is unsure, and a real face may go on reacting.", "rev-vdW-DF2": 323.0, "r²SCAN+rVV10": 323.0, "optB88-vdW": 323.0}, {"member": "Cu(hfac)(vtms)", "note": "No temperature can be given in rev-vdW-DF2, r²SCAN+rVV10, optB88-vdW and RPBE. The precursor's carbon has no sink in the model's main runs, so any that stays shuts the face, and limits the growth by assumption. A lack of deposition by the precursor alone, or a window's upper end, is therefore no sign that it's stable. In the other limit, if its carbon can also become graphite with no barrier, which may be too easy, the precursor alone still stops up to 650 °C in rev-vdW-DF2. Other residues, or fragments that don't reach bare C, can still shut the face, so that is no sign of stability either. Near or below the simulated amounts of O*, DFT's layers rebuild the face or react, so their saturation is unsure, and a real face may go on reacting."}, {"member": "Cu(hfac)2", "note": "No temperature can be given in rev-vdW-DF2, r²SCAN+rVV10, optB88-vdW and RPBE. As the precursor lands, a ligand already lets go of much of its hold on the metal, so its binding includes that, and its first barriers aren't those of the whole molecule. Whether a search finds such a form is partly chance, and can make similar precursors' binding differ by over 2 eV. The precursor's carbon has no sink in the model's main runs, so any that stays shuts the face, and limits the growth by assumption. A lack of deposition by the precursor alone, or a window's upper end, is therefore no sign that it's stable. In the other limit, if its carbon can also become graphite with no barrier, which may be too easy, the precursor alone still stops up to 650 °C in rev-vdW-DF2. Other residues, or fragments that don't reach bare C, can still shut the face, so that is no sign of stability either. Near or below the simulated amounts of O*, DFT's layers rebuild the face or react, so their saturation is unsure, and a real face may go on reacting."}, {"member": "[Cu(Me-amd)]2", "note": "As the precursor lands, a ligand already lets go of much of its hold on the metal, so its binding includes that, and its first barriers aren't those of the whole molecule. Whether a search finds such a form is partly chance, and can make similar precursors' binding differ by over 2 eV. The precursor's carbon has no sink in the model's main runs, so any that stays shuts the face, and limits the growth by assumption. A lack of deposition by the precursor alone, or a window's upper end, is therefore no sign that it's stable. In the other limit, if its carbon can also become graphite with no barrier, which may be too easy, the precursor alone first goes on depositing at 125 °C in rev-vdW-DF2. Only bare C atoms and chains become graphite, so any other fragments can jam the face, and delay that by over 100 K.", "rev-vdW-DF2": 398.0, "r²SCAN+rVV10": 348.0, "optB88-vdW": 398.0, "RPBE": 698.0}, {"member": "[Cu(iPr-amd)]2", "note": "No temperature can be given in RPBE. Perhaps lower in rev-vdW-DF2, r²SCAN+rVV10 and optB88-vdW. As the precursor lands, a ligand already lets go of much of its hold on the metal, so its binding includes that, and its first barriers aren't those of the whole molecule. Whether a search finds such a form is partly chance, and can make similar precursors' binding differ by over 2 eV. The precursor's carbon has no sink in the model's main runs, so any that stays shuts the face, and limits the growth by assumption. A lack of deposition by the precursor alone, or a window's upper end, is therefore no sign that it's stable. In the other limit, if its carbon can also become graphite with no barrier, which may be too easy, the precursor alone first goes on depositing at 50 °C in rev-vdW-DF2. Only bare C atoms and chains become graphite, so any other fragments can jam the face, and delay that by over 100 K.", "rev-vdW-DF2": 323.0, "r²SCAN+rVV10": 323.0, "optB88-vdW": 323.0}], "agreement": {"margin": 25.0, "all methods but RPBE": {"on_each_member's_sign": {"agree": 7, "disagree": 0}, "on_each_pair's_order": {"agree": 11, "disagree": 0, "too_close_to_tell": 10}}, "all methods": {"on_each_member's_sign": {"agree": 7, "disagree": 0}, "on_each_pair's_order": {"agree": 11, "disagree": 0, "too_close_to_tell": 10}}, "r²SCAN+rVV10 against rev-vdW-DF2": {"on_each_member's_sign": {"agree": 7, "disagree": 0}, "on_each_pair's_order": {"agree": 11, "disagree": 0, "too_close_to_tell": 10}, "mean_difference": -7.14, "mean_absolute_difference_as_percent_of_the_mean_size": 1.6, "mean_absolute_difference_in_changes_between_members_as_percent_of_their_mean_size": 7.6}, "optB88-vdW against rev-vdW-DF2": {"on_each_member's_sign": {"agree": 7, "disagree": 0}, "on_each_pair's_order": {"agree": 15, "disagree": 0, "too_close_to_tell": 6}, "mean_difference": 0.0, "mean_absolute_difference_as_percent_of_the_mean_size": 0.0, "mean_absolute_difference_in_changes_between_members_as_percent_of_their_mean_size": 0.0}}}, {"quantity": "the width of the film's window of self-limited growth up to 400 °C, in K (25 for each temperature in it)", "methods_and_checks": ["Our own mean-field simulations of thermal ALD on one face of the film, every 25 °C from 50 to 650 °C, with rate constants from plane-wave DFT: rev-vdW-DF2's structures and vibrations, and each functional's single points. Doses are 10 Pa of the precursor for 2 s and 100 Pa of each co-reactant for 10 s. optB88-vdW is close kin to rev-vdW-DF2, and RPBE has no dispersion, which can give a molecule a false barrier to landing. The model has only the film's own surface and buries free carbon only where a quantity says so, so it can miss the decomposition that ends a real window. It assumes that by-products never return, so that an uphill cycle can run, that a dose of Si or B limits itself, and that just one layer of a compound film can react in a cycle, and mixes freely. It also assumes that H and a co-reactant's own species don't crowd the precursor's, though in DFT's layers they do. Many windows rest on that, so a note gives rev-vdW-DF2's value with shared crowding where it differs. Each cycle has its own list of steps, whose choice can change a carbon-bearing precursor's growth hundreds of times, and decide whether there is any. A full layer can jam, since a step's products need their whole size in it, which can give a false lack of growth. Growth can be very sensitive to those sizes: making one residue 7% smaller cut one cycle's a hundredfold, and giving fragments that differ only in H their own sizes, in place of one, moved some onsets by over 200 K, in several functionals alike. Growth counts as the film's where it's near its composition, the precursor doesn't go on depositing with its residues, and no one foreign solid stays favoured, with over one atom a nm² of its foreign elements on the face, through all the doses (in unlimited growth, the precursor's) of the last cycle, or of most of the last ones where they swing. One usually is after some dose, so a real film may be impure. Growth doesn't count as self-limited where a longer dose of the precursor, or of a co-reactant with Al or Zn, was found to raise the deposit steeply, to several layers. All four functionals put every checked deposition from a halide, a carbonyl or RuO4 too far uphill, by about half of its enthalpy's mean size, so a lack of growth, or etching, may be false even where they agree. This model missed our pass mark against published processes (70% of each outcome right, and temperatures within 50 K, better than guessing their median and 75% in order). So did an earlier version, whose cases guided its changes. It ran at its own doses, on flat faces, and is fitted to no case, but wasn't built blind to any. Growth counted, self-limited or not, at any temperature that the paper tried, unless one foreign solid stayed favoured. The figures are rev-vdW-DF2's. Its new cases are too few for a pass. Of 6 processes that grew the metal, it grew it in 3, but all of those are just old cases with one more dose. In 6 that grew an oxide or a nitride, it grew no metal, but nothing else either. For 7 precursors, its temperatures of decomposition were a mean 219 K from the published ones (42% of the absolute temperature; +162 K with its sign), or 120 K (23%; +40 K) if their carbon can become graphite, against 85 K for guessing their median. Many of the published ones are only upper bounds, and one is disputed. On the old cases, which are no test of the changes, it grew the metal in 19 of the 24 that did (RPBE in 4, and rev-vdW-DF2 in 2 if every adsorbate crowds every other), and wrongly in 3 of the 11 that didn't. It was off by 78 K (16%; +58 K) in 18 lowest reported temperatures of growth, against 47 K for guessing, and by 267 K (50%; +255 K) in 8 of decomposition, or 126 K (24%; +37 K) with graphite, against 86 K. Temperatures outside 50 to 650 °C count as those ends, and without graphite 9 of the 15 precursors didn't decompose below 650 °C. Most of the processes that grew the metal burn the ligands of Ru, Rh or Ir, and none confirms the model's growth from a chloride, or of a silicide or an aluminide. The model also missed our pass mark on published processes for Co, Cu, Ni, Pt, W and four nitrides, with no silicide or aluminide among them. They were listed beforehand, but the model was then changed after runs on closely related cycles, and a few weren't calculated. In rev-vdW-DF2 it grew the metal in 13 of 15 that did (7 if every adsorbate crowds every other, and 4 in RPBE), though two of those were only a Cu precursor's own decomposition. The count stayed at 13 until more of nitrogen's steps were added, which made it 14, but that came after these results had been seen, so the gain is no test. It grew the metal in just 2 of 12 more that had been set aside as poorer tests. It grew a conducting nitride in 2 of 10 that did, and only from 450 °C. Of 28 that gave an oxide, another nitride or nothing, it wrongly grew the conductor in 11 (4 with that crowding), and nothing in 14. With O₂ or O₃ as the only co-reactant, all 12 processes of Co, Cu, Ni and W really gave oxides, but it gave the metal in 7. It was off by a mean 122 K (23% of the absolute temperature; +89 K with its sign) in 11 lowest reported temperatures of growth, most of all on the nitrides, against 79 K for guessing their median. In 11 temperatures of decomposition, many only bounds and none on Cu or Ni, it was off by 264 K (51%; +264 K), or 135 K (26%; +84 K) with graphite, against 66 K. Those figures count as 650 °C the 2 that didn't grow below that, and the 7 that didn't decompose (1 with graphite)."], "members": [{"member": "Cu(P(CH3)3)(acac)", "note": "The precursor's carbon has no sink in the model's main runs, so any that stays shuts the face, and limits the growth by assumption. A lack of deposition by the precursor alone, or a window's upper end, is therefore no sign that it's stable. In the other limit, if its carbon can also become graphite with no barrier, which may be too easy, the precursor alone first goes on depositing at 50 °C in rev-vdW-DF2. Only bare C atoms and chains become graphite, so any other fragments can jam the face, and delay that by over 100 K. Growth counts as self-limited at 375 to 475 °C in rev-vdW-DF2; 225 to 250 and 375 to 575 °C in r²SCAN+rVV10; 175, 225 to 300 and 400 to 425 °C in optB88-vdW, though it's unlimited at a lower temperature. Only thresholds tell the two apart, so it may still rise in step with the dose. Near or below the simulated amounts of O*, DFT's layers rebuild the face or react, so their saturation is unsure, and a real face may go on reacting.", "rev-vdW-DF2": 0.0, "r²SCAN+rVV10": 0.0, "optB88-vdW": 0.0, "RPBE": 0.0}, {"member": "Cu(P(CH3)3)Cp", "note": "As the precursor lands, a ligand already lets go of much of its hold on the metal, so its binding includes that, and its first barriers aren't those of the whole molecule. Whether a search finds such a form is partly chance, and can make similar precursors' binding differ by over 2 eV. The precursor's carbon has no sink in the model's main runs, so any that stays shuts the face, and limits the growth by assumption. A lack of deposition by the precursor alone, or a window's upper end, is therefore no sign that it's stable. In the other limit, if its carbon can also become graphite with no barrier, which may be too easy, the precursor alone first goes on depositing at 400 °C in rev-vdW-DF2. Only bare C atoms and chains become graphite, so any other fragments can jam the face, and delay that by over 100 K. Near or below the simulated amounts of O*, DFT's layers rebuild the face or react, so their saturation is unsure, and a real face may go on reacting.", "rev-vdW-DF2": 0.0, "r²SCAN+rVV10": 25.0, "optB88-vdW": 0.0, "RPBE": 0.0}, {"member": "Cu(acac)2", "note": "At 525 °C in rev-vdW-DF2; 525 °C in optB88-vdW the deposit rises in step with the precursor's dose, though the precursor alone deposits almost nothing. That run has only the shared steps, and may crowd the precursor's own O, N or Si differently, so either result may be false. As the precursor lands, a ligand already lets go of much of its hold on the metal, so its binding includes that, and its first barriers aren't those of the whole molecule. Whether a search finds such a form is partly chance, and can make similar precursors' binding differ by over 2 eV. The precursor's carbon has no sink in the model's main runs, so any that stays shuts the face, and limits the growth by assumption. A lack of deposition by the precursor alone, or a window's upper end, is therefore no sign that it's stable. In the other limit, if its carbon can also become graphite with no barrier, which may be too easy, the precursor alone first goes on depositing at 450 °C in rev-vdW-DF2. Only bare C atoms and chains become graphite, so any other fragments can jam the face, and delay that by over 100 K. Near or below the simulated amounts of O*, DFT's layers rebuild the face or react, so their saturation is unsure, and a real face may go on reacting.", "rev-vdW-DF2": 0.0, "r²SCAN+rVV10": 0.0, "optB88-vdW": 0.0, "RPBE": 0.0}, {"member": "Cu(dmap)2", "note": "Published ALD with this precursor runs at 80 to 175 °C, so any deposition by itself there, and the unlimited growth that follows from it, are probably false. As the precursor lands, a ligand already lets go of much of its hold on the metal, so its binding includes that, and its first barriers aren't those of the whole molecule. Whether a search finds such a form is partly chance, and can make similar precursors' binding differ by over 2 eV. The precursor's carbon has no sink in the model's main runs, so any that stays shuts the face, and limits the growth by assumption. A lack of deposition by the precursor alone, or a window's upper end, is therefore no sign that it's stable. In the other limit, if its carbon can also become graphite with no barrier, which may be too easy, the precursor alone first goes on depositing at 50 °C in rev-vdW-DF2. Only bare C atoms and chains become graphite, so any other fragments can jam the face, and delay that by over 100 K. Near or below the simulated amounts of O*, DFT's layers rebuild the face or react, so their saturation is unsure, and a real face may go on reacting.", "rev-vdW-DF2": 0.0, "r²SCAN+rVV10": 0.0, "optB88-vdW": 0.0, "RPBE": 0.0}, {"member": "Cu(hfac)(cod)", "note": "As the precursor lands, a ligand already lets go of much of its hold on the metal, so its binding includes that, and its first barriers aren't those of the whole molecule. Whether a search finds such a form is partly chance, and can make similar precursors' binding differ by over 2 eV. The precursor's carbon has no sink in the model's main runs, so any that stays shuts the face, and limits the growth by assumption. A lack of deposition by the precursor alone, or a window's upper end, is therefore no sign that it's stable. In the other limit, if its carbon can also become graphite with no barrier, which may be too easy, the precursor alone first goes on depositing at 50 °C in rev-vdW-DF2. Only bare C atoms and chains become graphite, so any other fragments can jam the face, and delay that by over 100 K. Growth counts as self-limited at 350 to 650 °C in rev-vdW-DF2; 350 to 650 °C in r²SCAN+rVV10; 350 to 650 °C in optB88-vdW, though it's unlimited at a lower temperature. Only thresholds tell the two apart, so it may still rise in step with the dose. Near or below the simulated amounts of O*, DFT's layers rebuild the face or react, so their saturation is unsure, and a real face may go on reacting.", "rev-vdW-DF2": 0.0, "r²SCAN+rVV10": 0.0, "optB88-vdW": 0.0, "RPBE": 0.0}, {"member": "Cu(hfac)(vtms)", "note": "The precursor's carbon has no sink in the model's main runs, so any that stays shuts the face, and limits the growth by assumption. A lack of deposition by the precursor alone, or a window's upper end, is therefore no sign that it's stable. In the other limit, if its carbon can also become graphite with no barrier, which may be too easy, the precursor alone still stops up to 650 °C in rev-vdW-DF2. Other residues, or fragments that don't reach bare C, can still shut the face, so that is no sign of stability either. Near or below the simulated amounts of O*, DFT's layers rebuild the face or react, so their saturation is unsure, and a real face may go on reacting.", "rev-vdW-DF2": 0.0, "r²SCAN+rVV10": 0.0, "optB88-vdW": 0.0, "RPBE": 0.0}, {"member": "Cu(hfac)2", "note": "As the precursor lands, a ligand already lets go of much of its hold on the metal, so its binding includes that, and its first barriers aren't those of the whole molecule. Whether a search finds such a form is partly chance, and can make similar precursors' binding differ by over 2 eV. The precursor's carbon has no sink in the model's main runs, so any that stays shuts the face, and limits the growth by assumption. A lack of deposition by the precursor alone, or a window's upper end, is therefore no sign that it's stable. In the other limit, if its carbon can also become graphite with no barrier, which may be too easy, the precursor alone still stops up to 650 °C in rev-vdW-DF2. Other residues, or fragments that don't reach bare C, can still shut the face, so that is no sign of stability either. Near or below the simulated amounts of O*, DFT's layers rebuild the face or react, so their saturation is unsure, and a real face may go on reacting.", "rev-vdW-DF2": 0.0, "r²SCAN+rVV10": 0.0, "optB88-vdW": 0.0, "RPBE": 0.0}, {"member": "[Cu(Me-amd)]2", "note": "As the precursor lands, a ligand already lets go of much of its hold on the metal, so its binding includes that, and its first barriers aren't those of the whole molecule. Whether a search finds such a form is partly chance, and can make similar precursors' binding differ by over 2 eV. The precursor's carbon has no sink in the model's main runs, so any that stays shuts the face, and limits the growth by assumption. A lack of deposition by the precursor alone, or a window's upper end, is therefore no sign that it's stable. In the other limit, if its carbon can also become graphite with no barrier, which may be too easy, the precursor alone first goes on depositing at 125 °C in rev-vdW-DF2. Only bare C atoms and chains become graphite, so any other fragments can jam the face, and delay that by over 100 K.", "rev-vdW-DF2": 0.0, "r²SCAN+rVV10": 0.0, "optB88-vdW": 0.0, "RPBE": 0.0}, {"member": "[Cu(iPr-amd)]2", "note": "As the precursor lands, a ligand already lets go of much of its hold on the metal, so its binding includes that, and its first barriers aren't those of the whole molecule. Whether a search finds such a form is partly chance, and can make similar precursors' binding differ by over 2 eV. The precursor's carbon has no sink in the model's main runs, so any that stays shuts the face, and limits the growth by assumption. A lack of deposition by the precursor alone, or a window's upper end, is therefore no sign that it's stable. In the other limit, if its carbon can also become graphite with no barrier, which may be too easy, the precursor alone first goes on depositing at 50 °C in rev-vdW-DF2. Only bare C atoms and chains become graphite, so any other fragments can jam the face, and delay that by over 100 K.", "rev-vdW-DF2": 0.0, "r²SCAN+rVV10": 0.0, "optB88-vdW": 0.0, "RPBE": 0.0}, {"member": "[CuCl]3", "note": "For this halide the functionals may err downhill. rev-vdW-DF2's enthalpy of 1/4 [CuCl]4(g) → Cu(s) + 1/2 Cl2(g) at 25 °C is 0.72 eV, 28% under ωB97M-V's 1.00 (which uses the metal's measured sublimation), and optB88-vdW's is near it. So their growth, above all by the precursor alone, may be false or begin too cold. In rev-vdW-DF2 CuCl's dose is over 10,000 times its vapour pressure at 50 °C, so it would probably just condense there. The model doesn't let it, so any growth there may be false. Near or below the simulated amounts of O*, DFT's layers rebuild the face or react, so their saturation is unsure, and a real face may go on reacting.", "rev-vdW-DF2": 0.0, "r²SCAN+rVV10": 0.0, "optB88-vdW": 0.0, "RPBE": 0.0}, {"member": "[CuI]3", "note": "For this halide the functionals may err downhill. rev-vdW-DF2's enthalpy of 1/4 [CuI]4(g) → Cu(s) + 1/2 I2(g) at 25 °C is 0.16 eV, 62% under ωB97M-V's 0.42 (which uses the metal's measured sublimation), and optB88-vdW's is near it. So their growth, above all by the precursor alone, may be false or begin too cold. In rev-vdW-DF2 CuI's dose is over 10,000 times its vapour pressure at 50 to 175 °C, so it would probably just condense there. The model doesn't let it, so any growth there may be false.", "rev-vdW-DF2": 0.0, "r²SCAN+rVV10": 0.0, "optB88-vdW": 0.0, "RPBE": 0.0}], "agreement": {"margin": 25.0, "all methods but RPBE": {"on_each_member's_sign": {"agree": 0, "disagree": 0, "too_close_to_tell": 11}, "on_each_pair's_order": {"agree": 0, "disagree": 0, "too_close_to_tell": 55}}, "all methods": {"on_each_member's_sign": {"agree": 0, "disagree": 0, "too_close_to_tell": 11}, "on_each_pair's_order": {"agree": 0, "disagree": 0, "too_close_to_tell": 55}}, "r²SCAN+rVV10 against rev-vdW-DF2": {"on_each_member's_sign": {"agree": 0, "disagree": 0, "too_close_to_tell": 11}, "on_each_pair's_order": {"agree": 0, "disagree": 0, "too_close_to_tell": 55}, "mean_difference": 2.27, "mean_absolute_difference_as_percent_of_the_mean_size": null, "mean_absolute_difference_in_changes_between_members_as_percent_of_their_mean_size": null}, "optB88-vdW against rev-vdW-DF2": {"on_each_member's_sign": {"agree": 0, "disagree": 0, "too_close_to_tell": 11}, "on_each_pair's_order": {"agree": 0, "disagree": 0, "too_close_to_tell": 55}, "mean_difference": 0.0, "mean_absolute_difference_as_percent_of_the_mean_size": null, "mean_absolute_difference_in_changes_between_members_as_percent_of_their_mean_size": null}, "RPBE against rev-vdW-DF2": {"on_each_member's_sign": {"agree": 0, "disagree": 0, "too_close_to_tell": 11}, "on_each_pair's_order": {"agree": 0, "disagree": 0, "too_close_to_tell": 55}, "mean_difference": 0.0, "mean_absolute_difference_as_percent_of_the_mean_size": null, "mean_absolute_difference_in_changes_between_members_as_percent_of_their_mean_size": null}}}]}